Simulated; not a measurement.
{"series": "The cleavage of fcc crystals on (1 1 1), with Mo on their sites, 1 in 4 cells", "what_changes": "the crystal", "about": "These values are gathered from the members' own records, and the series may have further members that aren't given here. A pair of members is compared in the methods that have both. The methods disagree on it if two put it in opposite orders, each by more than any stated margin, and it's otherwise too close to tell if one is within that margin. Signs are counted likewise. A percentage is null where the mean size is within the margin. Agreement between methods doesn't show that they're right.", "quantities": [{"quantity": "the change in the relaxed work of separation, in eV for each guest", "methods_and_checks": ["The work of separation is the energy to part the crystal at a cut, per unit area, and so is the sum of the two new faces' energies. The rigid one moves the two sides apart with no atom relaxed, and the traction is its slope with the opening. The relaxed work's change for each guest is the guest's energy on the new face less that in the crystal, which is the segregation energy in Rice and Wang's theory of embrittlement. A negative one weakens the crystal. The number of guests is fixed, as in a fast fracture, and every cell is neutral. r²SCAN relaxed a member in VASP 6.6.1 (a patched build), and any other functional is a single point on its structures, strained to its own lattice but for HSE06 and r²SCAN+rVV10. On the cases calculated so far, the main method missed its check against published measurements, most of them taken from abstracts or at second hand: against solutes' measured enthalpies of segregation to elements' surfaces, the sign was right in 63 of 69. The size was off by 85% (0.33 eV) at the median of 30, and typically 1.7 times the measured one, and the order was right in 87% of the pairs whose measurements differ by over 30%."], "members": [{"member": "Al", "r2SCAN": 0.45, "PBEsol": 0.57, "RPBE": 0.48, "r2SCAN+rVV10": 0.49}, {"member": "Cu", "note": "From either of two starts, a single point for PBEsol's value kept under half the moments of the state that it repeats, so it may be another magnetic state's.", "r2SCAN": 0.01, "PBEsol": 0.26, "RPBE": 0.29, "r2SCAN+rVV10": 0.02}, {"member": "Rh", "note": "From either of two starts, a single point for PBEsol's value kept under half the moments of the state that it repeats, so it may be another magnetic state's. From either of two starts, a single point for RPBE's value kept under half the moments of the state that it repeats, so it may be another magnetic state's. r²SCAN gave the host's atoms at the faces moments of up to 0.45 μB, though the crystal isn't a magnet. It tends to overstate metals' magnetism.", "r2SCAN": 0.44, "PBEsol": 0.41, "RPBE": 0.48, "r2SCAN+rVV10": 0.42}, {"member": "Ir", "r2SCAN": 0.36, "PBEsol": 0.38, "RPBE": 0.41, "r2SCAN+rVV10": 0.32}], "agreement": {"margin": 0.03, "all methods": {"on_each_member's_sign": {"agree": 3, "disagree": 0, "too_close_to_tell": 1}, "on_each_pair's_order": {"agree": 4, "disagree": 0, "too_close_to_tell": 2}}, "PBEsol against r2SCAN": {"on_each_member's_sign": {"agree": 3, "disagree": 0, "too_close_to_tell": 1}, "on_each_pair's_order": {"agree": 4, "disagree": 0, "too_close_to_tell": 2}, "mean_difference": 0.09, "mean_absolute_difference_as_percent_of_the_mean_size": 33.3, "mean_absolute_difference_in_changes_between_members_as_percent_of_their_mean_size": 67.1}, "RPBE against r2SCAN": {"on_each_member's_sign": {"agree": 3, "disagree": 0, "too_close_to_tell": 1}, "on_each_pair's_order": {"agree": 5, "disagree": 0, "too_close_to_tell": 1}, "mean_difference": 0.1, "mean_absolute_difference_as_percent_of_the_mean_size": 31.7, "mean_absolute_difference_in_changes_between_members_as_percent_of_their_mean_size": 54.3}, "r2SCAN+rVV10 against r2SCAN": {"on_each_member's_sign": {"agree": 3, "disagree": 0, "too_close_to_tell": 1}, "on_each_pair's_order": {"agree": 5, "disagree": 0, "too_close_to_tell": 1}, "mean_difference": -0.0025, "mean_absolute_difference_as_percent_of_the_mean_size": 8.7, "mean_absolute_difference_in_changes_between_members_as_percent_of_their_mean_size": 19.3}}}, {"quantity": "the change in the peak of the rigid traction, in per cent", "methods_and_checks": ["The work of separation is the energy to part the crystal at a cut, per unit area, and so is the sum of the two new faces' energies. The rigid one moves the two sides apart with no atom relaxed, and the traction is its slope with the opening. The relaxed work's change for each guest is the guest's energy on the new face less that in the crystal, which is the segregation energy in Rice and Wang's theory of embrittlement. A negative one weakens the crystal. The number of guests is fixed, as in a fast fracture, and every cell is neutral. r²SCAN relaxed a member in VASP 6.6.1 (a patched build), and any other functional is a single point on its structures, strained to its own lattice but for HSE06 and r²SCAN+rVV10. On the cases calculated so far, the main method missed its check against published measurements, most of them taken from abstracts or at second hand: against solutes' measured enthalpies of segregation to elements' surfaces, the sign was right in 63 of 69. The size was off by 85% (0.33 eV) at the median of 30, and typically 1.7 times the measured one, and the order was right in 87% of the pairs whose measurements differ by over 30%."], "members": [{"member": "Al", "r2SCAN": 20.6, "PBEsol": 28.3, "RPBE": 26.2, "r2SCAN+rVV10": 20.8}, {"member": "Cu", "note": "From either of two starts, a single point for PBEsol's value kept under half the moments of the state that it repeats, so it may be another magnetic state's.", "r2SCAN": 2.4, "PBEsol": 6.7, "RPBE": 8.8, "r2SCAN+rVV10": 2.6}, {"member": "Rh", "note": "From either of two starts, a single point for PBEsol's value kept under half the moments of the state that it repeats, so it may be another magnetic state's. From either of two starts, a single point for RPBE's value kept under half the moments of the state that it repeats, so it may be another magnetic state's. r²SCAN gave the host's atoms at the faces moments of up to 0.45 μB, though the crystal isn't a magnet. It tends to overstate metals' magnetism.", "r2SCAN": 5.1, "PBEsol": 3.3, "RPBE": 6.1, "r2SCAN+rVV10": 4.4}, {"member": "Ir", "r2SCAN": 3.1, "PBEsol": 2.5, "RPBE": 3.6, "r2SCAN+rVV10": 2.8}], "agreement": {"margin": 1.0, "all methods": {"on_each_member's_sign": {"agree": 4, "disagree": 0}, "on_each_pair's_order": {"agree": 3, "disagree": 1, "too_close_to_tell": 2}}, "PBEsol against r2SCAN": {"on_each_member's_sign": {"agree": 4, "disagree": 0}, "on_each_pair's_order": {"agree": 3, "disagree": 1, "too_close_to_tell": 2}, "mean_difference": 2.4, "mean_absolute_difference_as_percent_of_the_mean_size": 46.2, "mean_absolute_difference_in_changes_between_members_as_percent_of_their_mean_size": 59.0}, "RPBE against r2SCAN": {"on_each_member's_sign": {"agree": 4, "disagree": 0}, "on_each_pair's_order": {"agree": 4, "disagree": 1, "too_close_to_tell": 1}, "mean_difference": 3.37, "mean_absolute_difference_as_percent_of_the_mean_size": 43.3, "mean_absolute_difference_in_changes_between_members_as_percent_of_their_mean_size": 39.4}, "r2SCAN+rVV10 against r2SCAN": {"on_each_member's_sign": {"agree": 4, "disagree": 0}, "on_each_pair's_order": {"agree": 5, "disagree": 0, "too_close_to_tell": 1}, "mean_difference": -0.15, "mean_absolute_difference_as_percent_of_the_mean_size": 4.5, "mean_absolute_difference_in_changes_between_members_as_percent_of_their_mean_size": 5.7}}}]}